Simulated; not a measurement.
{"subject": "a clean grain boundary", "material": "C (diamond)", "boundary": "Σ7 (321)[-111] symmetric tilt boundary", "method": "Plane-wave PAW DFT in our DFT code, at 0 K, without vibrations or spin–orbit coupling. The cell is a periodic bicrystal of 88 atoms, with two equivalent boundaries about 11 Å apart. r²SCAN relaxed its atoms (to 0.01 eV/Å, from a shaken start in place of the program's test for saddles) and its third vector, with the other two held at r²SCAN's bulk lattice. The boundary's energy is the bicrystal's excess over the perfect crystal, on the same k-points in the plane. The work of separation is the energy to part one boundary into two faces in 2 times its repeat, so it has no plastic work and no larger reconstruction. The faces are as the cut leaves them, and may keep part of the boundary. They may also be rough, or rebuild within that repeat as they relax. r²SCAN relaxed the faces on a coarser mesh, and their energy is on one as fine as the bicrystal's. Wherever its k-points in the plane aren't the bicrystal's, the work counts from a further single point of the bicrystal on them. The values in HSE06 and PBEsol are single points on r²SCAN's structures, scaled evenly to each method's own bulk volume. The bicrystal's mesh has 17 k-points (11 in HSE06), a Gaussian smearing of 0.01 eV is extrapolated to none, and the smooth cutoff's middle is 450 eV in r²SCAN, 390 eV in HSE06 and 450 eV in PBEsol. The search for lower electronic states was on for these energies.", "search": "Potentials only proposed the structures. 731 trials, many with annealing, varied the grains' slide and the boundary's number of atoms, in repeats of up to 2 coincidence cells. Most ran on Tersoff's and Kumagai's potentials for silicon, scaled to this lattice, and the learned potential PET-MAD ranked the best. The first two searches, which were independent, ended on the same energy. No other form came close on the potential, and r²SCAN relaxed this one. The cut is the weakest that the potential found in 741 trials, in the boundary's own repeat and a larger one. It tried flat and wavy cuts, and others from annealing which side each atom goes to, on a fitted count of broken bonds.", "lab_check": "Our energies of semiconductors' boundaries have no lab check, as we found no usable measurement in Si or Ge.", "our_tests": "These are of samples from all our crystals. Of 62 boundaries searched again, about three times as long and from other seeds, 4 fell by 3 to 5% in energy and no other by over 1%. In 30, grains 1.7 times as thick changed the energy by 1.3% on average (at most 6.5%), and the excess volume by 0.03 Å (10% of its mean). Relaxing 13 again, with no symmetry and the program's own tolerances and test for saddles, left 12 within 0.5%, while one grain of the other transformed. On six, VASP's r²SCAN was within 3% of our DFT code's in the work of separation, and in the energy within 4%, or 0.003 J/m² for a twin of 0.02.", "doubts": ["Its work of separation is an upper bound, as a larger repeat or a further search may find a weaker cut.", "Some of these results are doubtful; see the notes after them."], "geometry": {"relation": "The upper grain is the lower one turned by 180° about the boundary's normal.", "disorientation_deg": 38.2, "lower_grain's_directions": {"x": "[-111]", "y": "[1-45]"}, "r²SCAN_lattice_constants_A": [3.56, 3.56, 3.56], "in_series": ["symmetric tilt about [-111], at 38.2° (the tilt angle, which is 0° on (110))", "symmetric tilt about [11-2], at 135.6° (the tilt angle, which is 0° on (1-10))"]}, "boundary_energy_J_m2": {"r²SCAN": 4.156, "HSE06": 4.235, "PBEsol": 3.986}, "work_of_separation_J_m2": {"r²SCAN": 5.42, "HSE06": 6.19, "PBEsol": 6.08}, "agreement": "The methods agree on the sign of the boundary's energy, and span 6% of r²SCAN's value. The methods agree on the sign of the work of separation, and span 14% of r²SCAN's value.", "r²SCAN_plain_faces": {"about": "r²SCAN relaxed the perfect crystal's slab, 14 Å thick or more and in its smallest repeat, at the flat cut on this plane that the potential found weakest. Where the grains' planes differ, it's the mean of their two slabs. They weren't rebuilt, and here lie well above the faces that the boundary's own cut leaves. The work to those faces is the work of that cleaving less the boundary's energy.", "work_of_cleaving_the_perfect_crystal_J_m2": 11.9, "work_of_separation_to_those_faces_J_m2": 7.74}, "r²SCAN_form": {"about": "A bond joins atoms within 1.93 Å. An atom is disturbed if its nearest shells, of twelve or more atoms, lie, as a root mean square, over a tenth of the shortest bond from their places in either grain. A hole's radius is the distance from its middle to the nearest nucleus. Counts are for one boundary.", "excess_volume_A3_per_A2": 0.1, "repeat_in_coincidence_cells": 1, "repeat's_area_A2": 23.7, "the_boundary's_plane_is": "no mirror or glide plane", "disturbed_atoms_per_nm2": 80.1, "net_bonds_missing_per_nm2": 0.0, "bonds_cut_in_separation_per_nm2": 25.3, "shortest_distances_A": {"bicrystal": {"C–C": 1.47}, "bulk": {"C–C": 1.54}}, "roomiest_hole's_radius_A": {"bicrystal": 1.83, "bulk": 1.54}}, "r²SCAN_sites": {"about": "The 12 most disturbed of the boundary's unlike sites, and then the bulk's.", "columns": ["element", "height_over_the_boundary_A", "in_each_repeat", "bonds", "shortest_bond_A", "mean_bond_A", "voronoi_volume_A3", "bader_charge_e"], "rows": [["C", 0.32, 1, 4, 1.49, 1.54, 5.9, -0.01], ["C", -0.17, 1, 4, 1.52, 1.59, 6.5, -0.04], ["C", 0.47, 1, 4, 1.48, 1.51, 5.4, -0.02], ["C", -0.4, 1, 4, 1.5, 1.51, 5.4, 0.0], ["C", -0.98, 1, 4, 1.48, 1.5, 5.4, -0.02], ["C", 0.68, 1, 4, 1.47, 1.61, 6.5, -0.03], ["C", 0.81, 1, 4, 1.47, 1.5, 5.3, 0.02], ["C", 1.18, 1, 4, 1.54, 1.56, 6.1, 0.0], ["C", -0.88, 1, 4, 1.49, 1.5, 5.5, 0.01], ["C", -1.19, 1, 4, 1.52, 1.63, 6.8, -0.05], ["C", -1.41, 1, 4, 1.47, 1.51, 5.2, 0.02], ["C", 1.69, 1, 4, 1.5, 1.53, 5.7, 0.02], ["C", "bulk", null, 4, 1.54, 1.54, 5.6, 0.0]]}, "band_edges_eV": {"about": "The bicrystal's levels are of its sampled k-points alone, which can miss their extremes by tenths of an eV, and a level within about 0.05 eV of an edge can't be told from it. The grains' edges are the perfect crystal's, aligned by the potentials at the atoms in their middles, and where the grains differ, the edge nearer to midgap is taken, and their offset alone narrows the cell's gap. A level beyond its edge, or a gap wider than the crystal's, comes from that sampling or the thin grains, and means only that no level was found in the gap there.", "r²SCAN": {"gap": 4.04, "the_perfect_crystal's_gap": 4.36, "highest_filled_level_over_the_valence_edge": -0.13, "lowest_empty_level_over_the_conduction_edge": -0.46}, "HSE06": {"gap": 5.11, "the_perfect_crystal's_gap": 5.36, "highest_filled_level_over_the_valence_edge": -0.14, "lowest_empty_level_over_the_conduction_edge": -0.39}, "PBEsol": {"gap": 3.76, "the_perfect_crystal's_gap": 4.04, "highest_filled_level_over_the_valence_edge": -0.12, "lowest_empty_level_over_the_conduction_edge": -0.4}}, "r²SCAN_structure": {"about": "The relaxed bicrystal, in Cartesian Å. One boundary lies at z = 10.57, and the other at about 0.", "cell": [[4.111, 3.845, 0.0], [-2.055, 3.845, 0.0], [0.0, 0.0, 21.14]], "atoms": ["C 2.76 4.19 0.32", "C 1.26 3.75 0.47", "C 1.27 1.22 0.68", "C 0.68 5.09 0.81", "C -0.81 2.59 1.18", "C 0.74 2.59 1.23", "C -1.31 3.98 1.62", "C 3.35 4.05 1.69", "C 1.25 5.40 2.19", "C 2.81 5.40 2.21", "C 2.80 2.92 2.63", "C 1.26 2.88 2.66", "C -0.79 4.27 3.10", "C 0.75 4.28 3.12", "C 0.75 1.80 3.60", "C -0.79 1.81 3.62", "C 3.32 3.19 4.07", "C -1.31 3.18 4.07", "C 1.26 4.55 4.55", "C 2.80 4.55 4.56", "C 1.27 2.08 5.02", "C 0.75 5.93 5.02", "C 0.75 3.46 5.49", "C -0.79 3.45 5.50", "C 0.75 0.97 5.97", "C 3.32 4.83 6.00", "C 1.26 6.21 6.46", "C 2.80 6.20 6.47", "C 1.27 3.73 6.91", "C 2.80 3.73 6.96", "C 1.26 1.25 7.38", "C 0.76 5.11 7.40", "C 0.75 2.62 7.81", "C -0.79 2.64 7.90", "C -1.33 4.01 8.36", "C 3.32 4.02 8.46", "C 1.31 5.39 8.85", "C 2.82 5.43 8.93", "C 1.26 2.89 9.16", "C 2.79 2.86 9.38", "C 0.76 4.24 9.59", "C -0.76 4.38 9.69", "C 0.80 1.87 10.17", "C -0.70 1.96 10.40", "C -0.70 3.50 10.89", "C 0.80 3.94 11.04", "C 0.78 6.47 11.25", "C 1.37 2.60 11.38", "C 2.87 5.10 11.75", "C 1.31 5.10 11.80", "C 3.37 3.71 12.19", "C -1.29 3.64 12.26", "C 0.80 2.29 12.76", "C -0.76 2.30 12.78", "C -0.75 4.77 13.20", "C 0.80 4.81 13.23", "C 2.84 3.42 13.67", "C 1.31 3.41 13.69", "C 1.30 5.89 14.17", "C 2.85 5.88 14.19", "C -1.26 4.50 14.64", "C 3.36 4.51 14.64", "C 0.79 3.14 15.12", "C -0.75 3.14 15.13", "C 0.79 5.61 15.59", "C 1.31 1.76 15.59", "C 1.30 4.23 16.06", "C 2.85 4.24 16.07", "C 1.30 6.72 16.54", "C -1.26 2.86 16.57", "C 0.79 1.48 17.03", "C -0.75 1.49 17.04", "C 0.79 3.96 17.48", "C -0.74 3.96 17.53", "C 0.80 6.44 17.95", "C 1.29 2.58 17.97", "C 1.30 5.07 18.38", "C 2.85 5.05 18.47", "C 3.39 3.68 18.93", "C -1.27 3.67 19.03", "C 0.75 2.30 19.42", "C -0.77 2.27 19.50", "C 0.80 4.80 19.73", "C -0.73 4.83 19.95", "C 1.30 3.45 20.16", "C 2.82 3.31 20.26", "C 1.26 5.82 20.74", "C 2.76 5.73 20.97"]}, "notes_on_the_results": {"doubts": ["The boundaries' dipoles leave a field in the grains, of about 0.1 V across one, which shifts this cell's levels.", "In r²SCAN, HSE06 and PBEsol the cleaved cell is spin-polarised."]}, "run_times": ["search for the boundary's low forms, on Tersoff's potential for silicon (in LAMMPS) and the learned potential PET-MAD: 971 s on 16 vCPUs (AMD EPYC).", "search for the boundary's low forms, on Kumagai's potential for silicon (in LAMMPS) and the learned potential PET-MAD: 392 s on 16 vCPUs (Intel Xeon).", "r²SCAN relaxation of the bulk, in our DFT code (2 atoms): 4 s on 16 vCPUs (AMD EPYC).", "r²SCAN relaxation of one form of the boundary, with single points of it and of the perfect crystal, in our DFT code (88 atoms): 26 s on 16 vCPUs (AMD EPYC).", "r²SCAN single points of the bicrystal and the perfect crystal, in our DFT code (88 atoms): 43 s on 16 vCPUs (AMD EPYC).", "search for the weakest cut, on the learned potential PET-MAD, 2 runs (88 to 176 atoms): 60 to 268 s each on 16 vCPUs (Intel Xeon).", "r²SCAN relaxation and single point of the cleaved cell, in our DFT code, 2 runs (88 atoms): 80 to 282 s each on 16 vCPUs (AMD EPYC, Intel Xeon).", "search for the weakest cut, by annealing on broken bonds and then on the learned potential PET-MAD, 2 runs (88 to 176 atoms): 181 to 335 s each on 16 vCPUs (AMD EPYC).", "r²SCAN relaxation and single point of the cleaved cell, in our DFT code, 2 runs (60 to 176 atoms): 13 to 51 s each on one H100.", "r²SCAN single point of the bicrystal, on the k-points of its wider cleaved cell, in our DFT code (88 atoms): 13 s on one H100.", "HSE06 relaxation of the bulk, in our DFT code (2 atoms): 16 s on 16 vCPUs (AMD EPYC).", "HSE06 single points of the bicrystal and the perfect crystal, in our DFT code (88 atoms): 21 s on one H100.", "HSE06 single point of the cleaved cell, in our DFT code (176 atoms): 53 s on one H100.", "HSE06 single point of the bicrystal, on the k-points of its wider cleaved cell, in our DFT code (88 atoms): 19 s on one H100.", "PBEsol relaxation of the bulk, in our DFT code (2 atoms): 5 s on 16 vCPUs (AMD EPYC).", "PBEsol single points of the bicrystal and the perfect crystal, in our DFT code (88 atoms): 9 s on one H100.", "PBEsol single point of the cleaved cell, in our DFT code (176 atoms): 27 s on one H100.", "PBEsol single point of the bicrystal, on the k-points of its wider cleaved cell, in our DFT code (88 atoms): 9 s on one H100.", "search for the perfect crystal's weakest flat cut, on the learned potential PET-MAD (60 atoms): 46 s on 8 vCPUs (AMD EPYC)."]}